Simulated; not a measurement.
{"formula": "Gd2CuSi3", "space_group": "Fmmm", "property": "plasma frequency and Fermi velocity", "method": {"name": "r²SCAN", "program": "The DFT code and BoltzTraP2 26.3.1", "known_error": "In our tests on 28 metals, its plasma frequencies missed the measured ones by 13% in the median and were mostly too high, most of all in the magnets Fe and FeSn, at 1.7 and 2.6 times the measured."}, "notes": ["BoltzTraP2 interpolated the bands from 1924 irreducible k-points. The sums over the Fermi surface are at 300 K, without spin–orbit coupling, averaged over magnetic domains. The plasma frequency is Drude's, unscreened. All electrons are taken to have one mean free path λ, which isn't calculated. Correlations that make electrons heavier are left out.", "These are the figures of the magnetic order that is given, and can change much with that order.", "The remaining notes are on the crystal's structure and ground state.", "r²SCAN can choose the wrong magnetic order in a metal."], "structure": {"cell": {"a": 7.992, "b": 8.271, "c": 13.838}, "sites": [["Gd", "8f", 0.25, 0.25, 0.25], ["Gd", "8h", 0, 0.2439, 0], ["Cu", "8i", 0, 0, 0.3335], ["Si", "8i", 0, 0, 0.1692], ["Si", "16n", 0.2444, 0, 0.4154]], "relaxed_in": "r²SCAN", "starting_structure": "a guess, made by putting other elements into another crystal's structure, and relaxing or resizing it with learned potentials"}, "values": {"plasma_frequency_eV": 2.42, "rms_fermi_velocity_1e5_m_per_s": 4.19, "resistivity_times_mean_free_path_1e-16_ohm_m2": 37.8, "lowest_plasma_frequency_eV": 2.17, "highest_plasma_frequency_eV": 2.62, "resistivity_times_mean_free_path_along_best_axis_1e-16_ohm_m2": 32.6, "resistivity_times_mean_free_path_along_worst_axis_1e-16_ohm_m2": 44.5}, "ground_state": {"method": "r²SCAN", "program": "dft", "energy_above_hull_meV_per_atom": 0, "magnetic_order": "antiferromagnetic"}, "notes_on_the_results": {"notes": ["The plasma frequency is 2.62 eV along a, 2.46 along c and 2.17 along b, with a root mean square of 2.42. On their own k-mesh, these sums have 0.24 states per eV and atom at the Fermi level.", "The resistivity times λ is 32.6 × 10⁻¹⁶ Ω m² along a, 38.1 along c and 44.5 along b, with a harmonic mean of 37.8."]}, "run_times": {"this_property": ["r²SCAN single point with band energies, 18 runs (24 atoms, 252 k-points, spin-polarised): from 2.1 min (bands at 86 k-points) to 7.2 min (bands at 275 k-points) on 16 vCPUs (Intel Xeon), summing to 85 min.", "BoltzTraP2, band interpolation and Boltzmann transport, 4 runs (24 atoms): from 4 s (14 bands, 86 irreducible k-points) to 23 s (16 bands, 1,924 irreducible k-points) on 4 vCPUs (AMD EPYC), summing to 37 s.", "Together these used 23 vCPU-hours."]}}